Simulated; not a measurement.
{"material": "P6₃/mmc Cr₂AlC(0001) on P6₃/m Si₃N₄(0001)", "family": "metals on semiconductors and insulators", "design": {"substrate": "Si3N4", "film": "Cr2AlC", "fit": 1}, "method": "One abrupt interface between two stoichiometric slabs in vacuum, at 0 K, with the film strained to the substrate. Indices are on the axes of each space group's standard setting. Each crystal was relaxed beforehand in r²SCAN+rVV10 in VASP. The learned potential PET-MAD ranked its faces and endings, and with D3 chose the arrangement, and but for magnetic metals and some other magnets set the film's thinning and inner displacements and each slab's far face, which DFT holds as they are. r²SCAN+rVV10 in our DFT code (PAW, 480 eV, dipole correction) relaxed up to 6 Å on each side of the interface, and the same atoms of each slab alone, for up to three pairs of endings. The values are those of the pair with the highest work of separation less the cost of its two cuts, which is the potential's less what the bare slabs gain in DFT. Band edges are those of the unstrained bulk crystals in HSE06, plus any spin–orbit shift from r²SCAN in VASP, lined up by the atoms' potentials in each slab's middle, and followed to the interface along any field there.", "check_against_measurements": {"summary": "The barriers were compared with published measurements on 249 pairs, whatever face was measured and with a pair's two barriers related by its measured gap, and were 0.45 eV off for electrons and 0.53 for holes (root mean square), with the largest misses on wide gaps. Their differences between two substrates under one metal beat predicting none, though for electrons only narrowly without the gaps of over 5 eV, but those between two metals on one substrate didn't: they were 0.44 eV off against 0.38, though 70% of those measured at 0.2 eV or more had the right sign. The works were compared with those of 62 pairs, mostly from liquid drops on ceramics or glass and then raised by 28% (the median by which the solid metals' calculated surface energies exceed their liquids' measured surface tensions), and were 0.76 J/m² too high on average, most of all on nitrides, SiC and diamond, and their differences were worse than predicting none (1.04 against 0.54 J/m²). The dipole is unchecked. Where two metals' barriers were calculated to differ by 0.65 eV or more, the measured difference was typically a third of that, so a ranking of metals is the calculation's, and may not hold in real contacts. The 25 electron barriers that were calculated at 0.6 eV or less, with 1.5 eV or more for holes, were 0.5 eV too low on average. About a fifth of the library was added after this comparison: most of its magnets, ordered alloys and semimetals, every crystal of over 24 atoms, and those with Pr, Nd or a noble gas. Eleven electron barriers with those metals, seven of them Cr's, were then 0.77 eV off, or 0.43 without Cr on BN, which was 2.2 eV too low. Three more were stopped unfinished.", "properties": {"electron barrier": {"bar": "missed, with an error in a change of substrate of 0.63 eV, against a bar of 0.40 and 1.31 for predicting no change", "least_change_taken_as_resolved": "0.65 eV"}, "hole barrier": {"bar": "missed, with an error in a change of substrate of 0.80 eV, against a bar of 0.40 and 1.71 for predicting no change", "least_change_taken_as_resolved": "0.8 eV"}}, "failed": {"a barrier's change between two metals on one substrate": "an error of 0.44 eV, against a bar of 0.40 and 0.38 for predicting no change", "work of separation": "an error in a change of 1.04 J/m², against a bar of 0.45 and 0.54 for predicting no change"}}, "known_limit": "Against measurements of liquid metals on crystals with a gap, this method's works of separation did worse than predicting no change. They are those of ideal, clean faces, and can be many times the measured ones, above all on diamond, SiC and nitrides.", "warnings": ["Cr₂AlC is taken to have no magnetic order, and so has no spin here, whether or not r²SCAN would give it a moment.", "Nothing tests how far the two crystals would react in time, or whether this interface could be grown. Other faces, endings or oxygen contents can give very different values."], "substrate": {"formula": "Si3N4", "space_group": "P6_3/m", "lattice_lengths_A": [7.597, 7.597, 2.903], "face": "(0001)", "cells_in_the_ending": 1, "outer_planes_before_relaxing": "Si₃N₄, Si₃N₄ at 1.5 Å, Si₃N₄ at 2.9 Å", "on_the_relaxed_bare_face": "each element's outermost atom lies at a depth of 0.0 Å for N and 0.5 Å for Si", "hse06_gap_eV": 5.79, "r2scan_rvv10_gap_without_spin_orbit_coupling_eV": 4.97, "spin_orbit_coupling_included": false, "bare_ionisation_energy_eV": 6.82, "bare_electron_affinity_eV": 1.03}, "film": {"formula": "Cr2AlC", "space_group": "P6_3/mmc", "lattice_lengths_A": [2.824, 2.824, 12.603], "face": "(0001)", "cells_in_the_ending": 1, "outer_planes_before_relaxing": "Cr, C at 1.1 Å, Cr at 2.1 Å", "on_the_relaxed_bare_face": "each element's outermost atom lies at a depth of 0.0 Å for Cr, 1.0 Å for C and 4.1 Å for Al", "note": "The lattice lengths are the unstrained crystal's, and the bare levels the strained film's.", "bare_work_function_eV": 4.68}, "fit": "7 cells of Cr₂AlC(0001) on 1 of Si₃N₄(0001), with [5-4-10] along [11-20], in 50.0 Å² and 147 atoms; the film is strained by +1.7% and +1.7% in the plane and −1.4% along its normal", "values": {"electron_barrier_eV": 3.94, "hole_barrier_eV": 1.85, "work_of_separation_J_per_m2": 4.11, "shortest_distance_across_A": 2.04, "interface_dipole_eV": -0.29}, "standard_errors": {}, "definitions": {"electron_barrier_eV": "The substrate's conduction edge less the Fermi level.", "hole_barrier_eV": "The Fermi level less the substrate's valence edge.", "work_of_separation_J_per_m2": "The energy to part the interface into two relaxed slabs, with the film still strained.", "shortest_distance_across_A": "The shortest distance between an atom of the substrate and one of the film.", "interface_dipole_eV": "How far joining raises the film's levels against the substrate's, from where a common vacuum level puts them."}, "search": ["the learned potential PET-MAD, with D3's dispersion, relaxed 64 placings of 2 pairs of endings, and has a work of separation of 4.09 J/m² for this one", "Si₃N₄ ends, before relaxing and in one cell of its face, in Si₃N₄, Si₃N₄ at 1.5 Å, Si₃N₄ at 2.9 Å", "Cr₂AlC ends, before relaxing and in one cell of its face, in Cr, C at 1.1 Å, Cr at 2.1 Å"], "other_endings": ["in the same DFT with Cr₂AlC ending in Al, Cr at 2.1 Å, which ranks 0.40 J/m² behind: electron barrier 3.83 eV, hole barrier 1.96 eV, dipole −0.35 eV and work of separation 3.65 J/m², with a bare work function of 4.51 eV for Cr₂AlC and Al–N nearest across (its joined cell's furthest atom, of Al, moved 0.21 Å)"], "bonding": "shortest distance across 2.04 Å (Cr–N, the film's atom first); contacts within 1.17 times their covalent radii and 0.7 Å of both atoms' shortest: Cr–N 14.0 per nm² at 2.04–2.45 Å, Cr–Si 18.0 per nm² at 2.36–2.67 Å", "structure": {"cell_A": [[7.597, 0.0, 0.0], [-3.799, 6.579, 0.0], [0.0, 0.0, 43.2]], "symbols": "Si Si Si N N N N Si Si Si N N N N Si Si Si N N N N Si Si Si N N N N Si Si Si N N N N Si Si Si N N N N Si Si Si N N N N Si Si Si N N N N Si Si Si N N N N Si Si Si N N N N Si Si Si N N N N Si Si Si N N N N Si Si Si N N N N Al Cr C Cr Al Cr C Cr Al Cr C Cr Al Cr C Cr Al Cr C Cr Al Cr C Cr Al Cr C Cr Al Cr C Cr Al Cr C Cr Al Cr C Cr Al Cr C Cr Al Cr C Cr Al Cr C Cr Al Cr C Cr", "substrate_atoms": 91, "positions_from_the_learned_potential_A": [[0.04, 2.71, 7.11], [-1.48, 5.19, 7.12], [1.43, 5.27, 7.11], [-0.0, 4.39, 6.65], [1.41, 1.93, 6.85], [4.76, 4.4, 6.84], [5.22, 0.26, 6.84], [3.98, 3.91, 8.25], [5.19, 1.18, 8.24], [2.23, 1.5, 8.25], [3.8, 2.19, 8.3], [2.34, 4.55, 8.34], [-1.04, 2.27, 8.34], [-1.32, 6.34, 8.35], [-0.19, 2.65, 9.82], [-1.41, 5.41, 9.82], [1.59, 5.1, 9.82], [-0.0, 4.39, 9.76], [1.38, 1.91, 9.77], [4.76, 4.43, 9.77], [5.25, 0.24, 9.77], [4.01, 3.91, 11.23], [5.18, 1.16, 11.23], [2.21, 1.52, 11.23], [3.8, 2.19, 11.23], [2.42, 4.6, 11.24], [-1.02, 2.19, 11.24], [-1.39, 6.37, 11.24], [-0.22, 2.67, 12.68], [-1.38, 5.43, 12.68], [1.59, 5.06, 12.68], [-0.0, 4.39, 12.68], [1.37, 1.97, 12.68], [4.82, 4.41, 12.68], [5.2, 0.2, 12.68], [4.01, 3.91, 14.14], [5.18, 1.15, 14.14], [2.21, 1.52, 14.14], [3.8, 2.19, 14.14], [2.43, 4.61, 14.14], [-1.02, 2.17, 14.14], [-1.41, 6.38, 14.14], [-0.22, 2.67, 15.59], [-1.38, 5.43, 15.59], [1.59, 5.06, 15.59], [-0.0, 4.39, 15.59], [1.37, 1.97, 15.59], [4.82, 4.41, 15.59], [5.2, 0.2, 15.59], [4.01, 3.91, 17.04], [5.18, 1.15, 17.04], [2.21, 1.52, 17.04], [3.8, 2.19, 17.04], [2.43, 4.61, 17.04], [-1.02, 2.17, 17.04], [-1.41, 6.38, 17.04], [-0.22, 2.67, 18.49], [-1.38, 5.43, 18.49], [1.59, 5.06, 18.49], [-0.0, 4.39, 18.49], [1.37, 1.97, 18.49], [4.82, 4.41, 18.49], [5.2, 0.2, 18.49], [4.01, 3.9, 19.95], [5.17, 1.15, 19.95], [2.21, 1.53, 19.95], [3.8, 2.19, 19.95], [2.43, 4.62, 19.93], [-1.01, 2.16, 19.93], [-1.42, 6.38, 19.93], [-0.2, 2.66, 21.36], [-1.39, 5.42, 21.36], [1.59, 5.08, 21.36], [0.0, 4.38, 21.41], [1.4, 2.0, 21.4], [4.83, 4.36, 21.4], [5.16, 0.21, 21.4], [4.04, 3.9, 22.89], [5.16, 1.13, 22.89], [2.21, 1.55, 22.89], [3.8, 2.19, 22.91], [2.49, 4.66, 22.78], [-1.0, 2.09, 22.78], [-1.48, 6.4, 22.78], [-0.24, 2.67, 24.2], [-1.36, 5.45, 24.2], [1.61, 5.03, 24.2], [0.0, 4.38, 24.17], [1.44, 2.12, 24.35], [4.92, 4.27, 24.34], [5.04, 0.18, 24.34], [-0.54, 2.81, 36.55], [0.54, 1.55, 34.4], [1.09, 3.12, 33.36], [-0.54, 2.81, 32.3], [0.56, 1.54, 30.22], [-0.56, 2.79, 28.2], [1.1, 3.11, 27.19], [0.58, 1.59, 26.12], [3.8, 6.57, 36.55], [-2.71, 5.31, 34.4], [1.63, 0.3, 33.36], [3.8, 6.57, 32.3], [-2.74, 5.3, 30.22], [3.8, 6.57, 28.12], [1.65, 0.28, 27.08], [-2.71, 5.27, 26.12], [4.89, 0.93, 36.55], [2.17, 6.25, 34.4], [6.51, 1.24, 33.36], [4.88, 0.93, 32.3], [2.17, 6.28, 30.22], [4.88, 1.03, 28.09], [6.52, 1.29, 27.07], [2.13, 6.28, 26.12], [4.34, 3.75, 36.55], [5.43, 2.49, 34.4], [-1.63, 4.06, 33.36], [4.34, 3.75, 32.3], [5.41, 2.5, 30.23], [4.26, 3.7, 28.09], [-1.65, 4.06, 27.19], [5.53, 2.64, 25.99], [1.63, 4.69, 36.55], [2.71, 3.43, 34.4], [3.26, 5.0, 33.36], [1.63, 4.69, 32.3], [2.72, 3.42, 30.23], [1.66, 4.69, 28.19], [3.22, 5.0, 27.08], [2.54, 3.45, 25.99], [-1.08, 5.63, 36.55], [-0.0, 4.37, 34.4], [0.54, 5.94, 33.36], [-1.09, 5.63, 32.3], [-0.0, 4.38, 30.24], [-1.1, 5.66, 28.2], [0.55, 5.97, 27.19], [0.0, 4.38, 26.22], [2.17, 1.87, 36.55], [3.26, 0.61, 34.4], [3.8, 2.18, 33.36], [2.17, 1.87, 32.3], [3.27, 0.63, 30.23], [2.26, 1.83, 28.09], [3.8, 2.19, 26.88], [3.33, 0.47, 26.0]], "relaxed_positions_A": [[0.04, 2.71, 7.11], [-1.48, 5.19, 7.12], [1.43, 5.27, 7.11], [-0.0, 4.39, 6.65], [1.41, 1.93, 6.85], [4.76, 4.4, 6.84], [5.22, 0.26, 6.84], [3.98, 3.91, 8.25], [5.19, 1.18, 8.24], [2.23, 1.5, 8.25], [3.8, 2.19, 8.3], [2.34, 4.55, 8.34], [-1.04, 2.27, 8.34], [-1.32, 6.34, 8.35], [-0.19, 2.65, 9.82], [-1.41, 5.41, 9.82], [1.59, 5.1, 9.82], [-0.0, 4.39, 9.76], [1.38, 1.91, 9.77], [4.76, 4.43, 9.77], [5.25, 0.24, 9.77], [4.01, 3.91, 11.23], [5.18, 1.16, 11.23], [2.21, 1.52, 11.23], [3.8, 2.19, 11.23], [2.42, 4.6, 11.24], [-1.02, 2.19, 11.24], [-1.39, 6.37, 11.24], [-0.22, 2.67, 12.68], [-1.38, 5.43, 12.68], [1.59, 5.06, 12.68], [0.0, 4.39, 12.68], [1.37, 1.97, 12.68], [4.82, 4.41, 12.68], [5.2, 0.2, 12.68], [4.01, 3.91, 14.14], [5.18, 1.15, 14.14], [2.21, 1.52, 14.14], [3.8, 2.19, 14.14], [2.43, 4.61, 14.14], [-1.02, 2.17, 14.14], [-1.41, 6.38, 14.14], [-0.22, 2.67, 15.59], [-1.38, 5.43, 15.59], [1.59, 5.06, 15.59], [0.0, 4.39, 15.59], [1.37, 1.97, 15.59], [4.82, 4.41, 15.59], [5.2, 0.2, 15.59], [4.01, 3.91, 17.04], [5.18, 1.15, 17.04], [2.21, 1.52, 17.04], [3.8, 2.19, 17.04], [2.43, 4.61, 17.04], [-1.02, 2.17, 17.04], [-1.41, 6.38, 17.04], [-0.22, 2.67, 18.49], [-1.38, 5.43, 18.49], [1.59, 5.06, 18.49], [0.0, 4.39, 18.49], [1.37, 1.97, 18.49], [4.82, 4.41, 18.49], [5.2, 0.2, 18.49], [4.02, 3.9, 19.95], [5.17, 1.15, 19.95], [2.21, 1.52, 19.95], [3.8, 2.19, 19.95], [2.43, 4.62, 19.94], [-1.02, 2.16, 19.94], [-1.42, 6.38, 19.94], [-0.2, 2.66, 21.38], [-1.39, 5.43, 21.38], [1.6, 5.07, 21.38], [-0.0, 4.39, 21.43], [1.4, 2.0, 21.41], [4.84, 4.37, 21.41], [5.16, 0.21, 21.41], [4.05, 3.9, 22.91], [5.15, 1.12, 22.91], [2.2, 1.56, 22.91], [3.8, 2.19, 22.93], [2.49, 4.65, 22.8], [-1.02, 2.09, 22.8], [-1.47, 6.41, 22.8], [-0.28, 2.67, 24.23], [-1.35, 5.49, 24.23], [1.63, 5.0, 24.23], [0.0, 4.39, 24.22], [1.41, 2.15, 24.35], [4.95, 4.28, 24.35], [5.03, 0.15, 24.35], [-0.54, 2.82, 36.58], [0.54, 1.57, 34.43], [1.08, 3.13, 33.39], [-0.54, 2.82, 32.33], [0.57, 1.54, 30.26], [-0.54, 2.8, 28.24], [1.1, 3.12, 27.22], [0.6, 1.59, 26.14], [3.8, 6.58, 36.58], [-2.71, 5.33, 34.43], [1.63, 0.31, 33.39], [3.8, 6.58, 32.33], [-2.74, 5.32, 30.26], [3.8, 6.58, 28.15], [1.66, 0.27, 27.11], [-2.72, 5.27, 26.14], [4.89, 0.94, 36.58], [2.17, 6.26, 34.43], [6.51, 1.25, 33.39], [4.88, 0.94, 32.33], [2.18, 6.29, 30.26], [4.88, 1.0, 28.16], [6.53, 1.3, 27.11], [2.12, 6.3, 26.14], [4.34, 3.76, 36.58], [5.43, 2.51, 34.43], [-1.63, 4.07, 33.39], [4.34, 3.76, 32.33], [5.41, 2.51, 30.27], [4.29, 3.73, 28.16], [-1.64, 4.07, 27.22], [5.5, 2.63, 26.07], [1.63, 4.7, 36.58], [2.71, 3.45, 34.43], [3.26, 5.01, 33.39], [1.63, 4.7, 32.33], [2.72, 3.43, 30.27], [1.65, 4.71, 28.24], [3.21, 5.01, 27.11], [2.57, 3.45, 26.06], [-1.08, 5.64, 36.58], [-0.0, 4.39, 34.43], [0.54, 5.95, 33.39], [-1.09, 5.64, 32.33], [0.0, 4.38, 30.29], [-1.1, 5.65, 28.24], [0.55, 5.96, 27.22], [0.0, 4.39, 26.26], [2.17, 1.88, 36.58], [3.26, 0.63, 34.43], [3.8, 2.19, 33.39], [2.17, 1.88, 32.33], [3.27, 0.64, 30.27], [2.22, 1.85, 28.16], [3.8, 2.19, 27.01], [3.33, 0.5, 26.06]], "largest_force_eV_per_A": 0.028}, "run_times": ["structure search with the learned potential PET-MAD and D3 (147 atoms): 530 s on 16 vCPUs (AMD EPYC).", "r²SCAN+rVV10 potentials and edges of a bulk crystal in our DFT code (14 atoms): 7 s on 16 vCPUs (AMD EPYC).", "HSE06 band edges of a bulk crystal in our DFT code (14 atoms): 12 s on 16 vCPUs (AMD EPYC).", "r²SCAN+rVV10 relaxation of a slab in our DFT code, 5 runs (56 to 147 atoms): 54 to 734 s each on 16 vCPUs (AMD EPYC, Intel Xeon).", "r²SCAN+rVV10 single point of a slab in our DFT code, 5 runs (56 to 147 atoms): 104 to 718 s each on 16 vCPUs (AMD EPYC, Intel Xeon)."]}